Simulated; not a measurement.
{"material": "F-43m SiGe(110) on P6₃22 CaTa₄O₁₁(11-20)", "family": "junctions of semiconductors and insulators", "design": {"substrate": "CaTa4O11", "film": "SiGe", "fit": 1}, "method": "One abrupt interface between two stoichiometric slabs in vacuum, at 0 K, with the film strained to the substrate. Indices are on the axes of each space group's standard setting. Each crystal was relaxed beforehand in r²SCAN+rVV10 in VASP. The learned potential PET-MAD ranked its faces and endings, and with D3 chose the arrangement, and but for magnetic metals and some other magnets set the film's thinning and inner displacements and each slab's far face, which DFT holds as they are. r²SCAN+rVV10 in our DFT code (PAW, 480 eV, dipole correction) relaxed up to 6 Å on each side of the interface, and the same atoms of each slab alone, for up to three pairs of endings. The values are those of the pair with the highest work of separation less the cost of its two cuts, which is the potential's less what the bare slabs gain in DFT. Band edges are those of the unstrained bulk crystals in HSE06, plus any spin–orbit shift from r²SCAN in VASP, lined up by the atoms' potentials in each slab's middle, and followed to the interface along any field there.", "check_against_measurements": {"summary": "The valence offsets were compared with published measurements on 103 pairs, whatever face was measured, and the conduction offsets on 40, many of them derived from measured gaps. They were 0.91 and 0.93 eV off (root mean square). Half of the valence offsets were within 0.38 eV, but 19 missed by over 1 eV, and the worst by 3.9 eV. Sorted afterwards, those with a face that is said to be made neutral by a partly filled plane, or with a warning of a field, did no better than predicting no change, and those with a gap of over 6 eV were about 1.2 eV off. The work and the dipole are unchecked. About a fifth of the library was added after this comparison: most of its magnets, ordered alloys and semimetals, every crystal of over 24 atoms, and those with Pr, Nd or a noble gas.", "properties": {"valence offset": {"bar": "missed, with a mean error in a change of 0.92 eV, against a bar of 0.35 and 1.76 for predicting no change", "least_change_taken_as_resolved": "0.95 eV"}, "conduction offset": {"bar": "missed, with a mean error in a change of 0.70 eV, against a bar of 0.35 and 1.42 for predicting no change", "least_change_taken_as_resolved": "0.95 eV"}}}, "known_limit": "Our DFT code often warns that a k-mesh, which is shifted off Γ, lacks the crystal's symmetry. For 107 bulk crystals with that warning, the HSE06 gaps were within 0.1 eV of VASP's. Its effect on the slabs is untested.", "warnings": ["Only those faces of CaTa₄O₁₁ that have small cells were tried, so it may have one of lower energy.", "Nothing tests how far the two crystals would react in time, or whether this interface could be grown. Other faces, endings or oxygen contents can give very different values."], "caution": "Some of these results are doubtful; see the notes after them.", "substrate": {"formula": "CaTa4O11", "space_group": "P6_322", "lattice_lengths_A": [6.202, 6.202, 12.276], "face": "(11-20)", "cells_in_the_ending": 1, "outer_planes_before_relaxing": "Ta₂O₂, O₆ at 0.6 Å, Ta₃O₂ at 1.1 Å, O₄ at 1.4 Å (the cut goes through a plane of Ta₃O₄, and leaves it partly filled, with Ta₂O₂)", "on_the_relaxed_bare_face": "each element's outermost atom lies at a depth of 0.0 Å for O, 1.5 Å for Ta and 1.8 Å for Ca", "hse06_gap_eV": 4.95, "r2scan_rvv10_gap_without_spin_orbit_coupling_eV": 4.12, "spin_orbit_coupling_included": true, "bare_ionisation_energy_eV": 9.11, "bare_electron_affinity_eV": 4.16}, "film": {"formula": "SiGe", "space_group": "F-43m", "lattice_lengths_A": [5.53, 5.53, 5.53], "face": "(110)", "cells_in_the_ending": 1, "outer_planes_before_relaxing": "SiGe, SiGe at 2.0 Å", "on_the_relaxed_bare_face": "each element's outermost atom lies at a depth of 0.0 Å for Ge and 0.7 Å for Si", "note": "The lattice lengths are the unstrained crystal's, and the bare levels the strained film's.", "hse06_gap_eV": 1.01, "r2scan_rvv10_gap_without_spin_orbit_coupling_eV": 0.72, "spin_orbit_coupling_included": true, "bare_ionisation_energy_eV": 5.11, "bare_electron_affinity_eV": 4.1}, "fit": "6 cells of SiGe(110) on 1 of CaTa₄O₁₁(11-20), with [001] along [1-100], in 131.9 Å² and 348 atoms; the film is strained by +4.6% and −2.9% in the plane and +0.2% along its normal", "values": {"valence_offset_eV": 3.4, "conduction_offset_eV": -0.54, "work_of_separation_J_per_m2": 1.16, "shortest_distance_across_A": 1.64, "interface_dipole_eV": -0.6, "alignment": "straddling (type I), with the lower conduction edge in SiGe and the higher valence edge in SiGe"}, "standard_errors": {"work_of_separation_J_per_m2": 0.03, "valence_offset_eV": 0.23, "conduction_offset_eV": 0.23, "interface_dipole_eV": 0.75, "shortest_distance_across_A": 0.01}, "definitions": {"valence_offset_eV": "The film's valence edge less the substrate's.", "conduction_offset_eV": "The film's conduction edge less the substrate's.", "work_of_separation_J_per_m2": "The energy to part the interface into two relaxed slabs, with the film still strained.", "shortest_distance_across_A": "The shortest distance between an atom of the substrate and one of the film.", "interface_dipole_eV": "How far joining raises the film's levels against the substrate's, from where a common vacuum level puts them.", "standard_errors": "Rough allowances for tied endings, a field in a slab, charge in r²SCAN's bands or a semimetal's gap on the k-mesh. They aren't statistical, and leave out the method's own error."}, "search": ["the learned potential PET-MAD, with D3's dispersion, relaxed 30 placings of 3 pairs of endings, and has a work of separation of 1.15 J/m² for this one", "CaTa₄O₁₁ ends, before relaxing and in one cell of its face, in Ta₂O₂, O₆ at 0.6 Å, Ta₃O₂ at 1.1 Å, O₄ at 1.4 Å (the cut goes through a plane of Ta₃O₄, and leaves it partly filled, with Ta₂O₂)", "SiGe ends, before relaxing and in one cell of its face, in SiGe, SiGe at 2.0 Å", "the far face of SiGe, away from the interface, is capped with hydrogen, which the count of atoms includes"], "other_endings": ["in the same DFT with CaTa₄O₁₁ ending in TaO₄, Ca₂Ta₂O₄ at 0.9 Å, TaO₄ at 1.6 Å, Ta₂O₂ at 1.9 Å (the cut goes through a plane of Ta₃O₆, and leaves it partly filled, with TaO₄), which ranks 0.05 J/m² behind: valence offset +2.94 eV, conduction offset −1.00 eV, dipole +0.91 eV and work of separation 1.10 J/m², with a bare ionisation energy of 7.15 eV for CaTa₄O₁₁ and Si–O nearest across (its joined cell's furthest atom, of O, moved 1.09 Å; less sure, for states deep in a bare slab's gap and the start of a reaction or of mixing)", "in the same DFT with CaTa₄O₁₁ ending in O₃, Ta₃O₂ at 0.5 Å, O₄ at 0.9 Å, Ca₂Ta₂O₄ at 1.5 Å (the cut goes through a plane of O₆, and leaves it partly filled, with O₃), which ranks 0.08 J/m² behind: valence offset +3.70 eV, conduction offset −0.24 eV, dipole +0.14 eV and work of separation 1.19 J/m², with a bare ionisation energy of 8.67 eV for CaTa₄O₁₁ and Si–O nearest across (its joined cell's furthest atom, of O, moved 2.59 Å; less sure, for a field in a slab, next to no gap in the joined cell, states deep in a bare slab's gap, a rearranged joined cell and a rearranged bare slab)", "another pair of endings ties with the first, in this ranking or in the potential's alone, so its values could have come first"], "bonding": "shortest distance across 1.64 Å (Si–O, the film's atom first); contacts within 1.17 times their covalent radii and 0.7 Å of both atoms' shortest: Si–O 2.3 per nm² at 1.64–1.71 Å, Ge–O 0.8 per nm² at 1.85 Å, Ge–Ta 2.3 per nm² at 2.65–2.97 Å, Si–Ta 1.5 per nm² at 2.68–2.76 Å", "structure": {"cell_A": [[10.743, 0.0, 0.0], [0.0, 12.276, 0.0], [0.0, 0.0, 57.6]], "symbols": "Ta O O O O Ca Ca Ta Ta O O O O O O O O Ta O O Ta Ta O O O O O O Ta Ta O O Ta O O O O Ca Ca Ta Ta O O O O O O O O Ta O O Ta Ta O O O O O O Ta Ta O O Ta O O O O Ca Ca Ta Ta O O O O O O O O Ta O O Ta Ta O O O O O O Ta Ta O O Ta O O O O Ca Ca Ta Ta O O O O O O O O Ta O O Ta Ta O O O O O O Ta Ta O O Ta O O O O Ca Ca Ta Ta O O O O O O O O Ta O O Ta Ta O O O O O O Ta Ta O O Ta O O O O Ca Ca Ta Ta O O O O O O O O Ta O O Ta Ta O O O O O O Ta Ta O O Ge Si Ge Si Ge Si Ge Si Ge Si Ge Si Ge Si Ge Si Ge Si Ge Si Ge Si Ge Si H H Ge Si Ge Si Ge Si Ge Si Ge Si Ge Si Ge Si Ge Si Ge Si Ge Si Ge Si Ge Si H H Ge Si Ge Si Ge Si Ge Si Ge Si Ge Si Ge Si Ge Si Ge Si Ge Si Ge Si Ge Si H H Ge Si Ge Si Ge Si Ge Si Ge Si Ge Si Ge Si Ge Si Ge Si Ge Si Ge Si Ge Si H H Ge Si Ge Si Ge Si Ge Si Ge Si Ge Si Ge Si Ge Si Ge Si Ge Si Ge Si Ge Si H H Ge Si Ge Si Ge Si Ge Si Ge Si Ge Si Ge Si Ge Si Ge Si Ge Si Ge Si Ge Si H H", "substrate_atoms": 192, "positions_from_the_learned_potential_A": [[5.38, 12.28, 7.84], [1.32, 6.94, 7.41], [9.41, 5.31, 7.41], [4.41, 1.65, 7.29], [6.34, 10.62, 7.3], [7.36, 3.24, 8.46], [3.39, 9.04, 8.47], [7.07, 9.26, 8.51], [3.68, 3.0, 8.52], [6.99, 0.91, 8.21], [3.77, 6.64, 8.44], [6.97, 5.64, 8.43], [3.75, 11.38, 8.22], [5.58, 8.25, 8.83], [5.16, 4.03, 8.82], [9.23, 0.0, 9.14], [1.51, 12.27, 9.14], [5.37, 6.14, 9.39], [8.46, 8.04, 8.53], [2.28, 4.22, 8.54], [8.94, 6.0, 8.94], [1.8, 6.28, 8.94], [1.95, 8.05, 9.83], [8.78, 4.23, 9.84], [0.0, 6.13, 9.73], [5.38, 12.27, 9.79], [3.38, 2.0, 10.0], [7.38, 10.27, 10.0], [7.48, 0.18, 10.24], [3.27, 12.1, 10.24], [7.63, 2.02, 10.45], [3.12, 10.26, 10.46], [10.74, 12.27, 10.31], [6.53, 6.73, 10.77], [4.23, 5.54, 10.77], [10.44, 1.91, 10.76], [0.31, 10.36, 10.76], [1.73, 3.03, 11.55], [9.02, 9.24, 11.55], [1.72, 9.14, 11.45], [9.02, 3.13, 11.45], [1.79, 0.45, 11.4], [8.95, 6.56, 11.31], [1.8, 5.72, 11.3], [8.95, 11.83, 11.4], [0.24, 8.09, 12.09], [10.5, 4.18, 12.09], [4.03, 12.24, 12.09], [6.71, 0.04, 12.09], [0.0, 6.14, 12.17], [3.08, 8.01, 12.33], [7.66, 4.26, 12.33], [3.42, 6.07, 12.48], [7.34, 6.2, 12.48], [7.48, 8.09, 12.93], [3.26, 4.19, 12.93], [5.37, 6.14, 12.91], [0.0, 0.0, 12.94], [8.72, 1.92, 12.97], [2.03, 10.36, 12.97], [1.93, 0.0, 13.36], [8.81, 0.0, 13.36], [2.32, 1.92, 13.48], [8.42, 10.36, 13.48], [5.37, 0.0, 13.61], [1.33, 6.14, 13.71], [9.41, 6.14, 13.71], [5.08, 1.92, 13.88], [5.66, 10.36, 13.88], [7.16, 3.07, 14.48], [3.58, 9.21, 14.48], [7.16, 9.21, 14.48], [3.58, 3.07, 14.48], [7.16, 0.43, 14.48], [3.58, 6.57, 14.48], [7.16, 5.71, 14.48], [3.58, 11.85, 14.48], [5.66, 8.05, 15.07], [5.08, 4.22, 15.07], [9.41, 0.0, 15.25], [1.33, 0.0, 15.25], [5.37, 6.14, 15.35], [8.42, 8.05, 15.48], [2.32, 4.22, 15.48], [8.81, 6.14, 15.59], [1.93, 6.14, 15.59], [2.03, 8.05, 15.98], [8.72, 4.22, 15.98], [0.0, 6.14, 16.01], [5.37, 0.0, 16.04], [3.35, 1.92, 16.07], [7.4, 10.36, 16.07], [7.3, 0.0, 16.46], [3.44, 0.0, 16.46], [7.69, 1.92, 16.58], [3.05, 10.36, 16.58], [0.0, 0.0, 16.71], [6.7, 6.14, 16.81], [4.04, 6.14, 16.81], [10.45, 1.92, 16.99], [0.29, 10.36, 16.99], [1.79, 3.07, 17.58], [8.95, 9.21, 17.58], [1.79, 9.21, 17.58], [8.95, 3.07, 17.58], [1.79, 0.43, 17.58], [8.95, 6.57, 17.58], [1.79, 5.71, 17.58], [8.95, 11.85, 17.58], [0.29, 8.05, 18.17], [10.45, 4.22, 18.17], [4.04, 0.0, 18.35], [6.7, 0.0, 18.35], [0.0, 6.14, 18.45], [3.05, 8.05, 18.58], [7.69, 4.22, 18.58], [3.44, 6.14, 18.69], [7.3, 6.14, 18.69], [7.4, 8.05, 19.09], [3.35, 4.22, 19.09], [5.37, 6.14, 19.11], [0.0, 0.0, 19.14], [8.72, 1.92, 19.17], [2.03, 10.36, 19.17], [1.93, 0.0, 19.56], [8.81, 0.0, 19.56], [2.32, 1.92, 19.68], [8.42, 10.36, 19.68], [5.37, 0.0, 19.81], [1.33, 6.14, 19.91], [9.41, 6.14, 19.91], [5.08, 1.92, 20.09], [5.66, 10.36, 20.09], [7.12, 3.03, 20.58], [3.55, 9.26, 20.66], [7.12, 9.23, 20.64], [3.58, 3.04, 20.68], [7.16, 0.43, 20.69], [3.58, 6.57, 20.67], [7.18, 5.71, 20.68], [3.61, 11.85, 20.72], [5.69, 8.04, 21.26], [5.11, 4.2, 21.21], [9.35, 12.27, 21.53], [1.25, 0.03, 21.4], [5.34, 6.11, 21.47], [8.53, 8.11, 21.67], [2.3, 4.22, 21.7], [8.81, 6.25, 21.74], [1.94, 6.14, 21.78], [2.1, 8.04, 22.18], [8.8, 4.22, 22.06], [10.71, 6.2, 22.26], [5.51, 12.27, 22.4], [3.44, 1.9, 22.27], [7.34, 10.31, 22.27], [7.47, 12.22, 22.65], [3.65, 12.26, 22.81], [7.67, 1.95, 22.78], [3.19, 10.32, 22.83], [0.1, 12.12, 22.92], [6.81, 6.18, 22.94], [4.06, 6.02, 22.94], [10.32, 1.83, 23.31], [0.52, 10.28, 23.12], [1.71, 3.01, 23.59], [9.28, 9.17, 23.63], [2.11, 9.05, 23.9], [8.98, 3.14, 23.55], [1.85, 0.61, 23.74], [8.94, 6.65, 23.94], [1.75, 5.83, 23.85], [9.05, 11.45, 23.71], [0.42, 8.06, 24.43], [10.48, 4.25, 24.25], [3.96, 12.12, 24.64], [7.17, 0.18, 24.62], [10.72, 6.16, 24.55], [3.17, 7.79, 24.78], [7.89, 4.08, 24.88], [3.55, 5.73, 24.86], [7.2, 5.85, 24.79], [7.06, 7.26, 26.06], [3.02, 4.03, 25.09], [5.44, 5.36, 25.0], [0.06, 12.19, 25.11], [9.06, 1.53, 26.31], [2.21, 10.29, 25.43], [2.12, 12.14, 25.56], [8.75, 12.06, 25.59], [3.13, 1.18, 26.6], [9.11, 10.19, 26.15], [8.67, 1.66, 49.07], [7.38, 3.7, 49.08], [6.0, 11.88, 47.13], [10.06, 1.65, 47.14], [8.69, 1.65, 45.18], [7.37, 11.88, 45.18], [6.0, 11.88, 43.22], [10.06, 1.65, 43.22], [8.68, 1.65, 41.26], [7.37, 11.87, 41.26], [0.62, 11.88, 39.3], [10.06, 1.65, 39.3], [8.68, 1.65, 37.34], [7.37, 11.87, 37.34], [6.0, 11.88, 35.38], [10.06, 1.65, 35.38], [8.68, 1.65, 33.42], [7.37, 11.87, 33.42], [6.01, 11.87, 31.47], [10.03, 1.66, 31.45], [8.62, 1.68, 29.52], [7.34, 11.86, 29.48], [6.26, 11.9, 27.32], [10.09, 1.72, 27.63], [9.58, 1.66, 50.31], [6.49, 3.7, 50.27], [3.3, 1.66, 49.07], [2.01, 3.7, 49.08], [0.63, 11.88, 47.13], [4.69, 1.65, 47.14], [3.31, 1.65, 45.18], [2.0, 11.88, 45.18], [0.62, 11.88, 43.22], [4.69, 1.65, 43.22], [3.31, 1.65, 41.26], [2.0, 11.87, 41.26], [6.0, 11.88, 39.3], [4.69, 1.65, 39.3], [3.31, 1.65, 37.34], [2.0, 11.87, 37.34], [0.62, 11.88, 35.38], [4.69, 1.65, 35.38], [3.31, 1.65, 33.42], [2.0, 11.87, 33.42], [0.61, 11.87, 31.5], [4.73, 1.66, 31.5], [3.35, 1.66, 29.59], [2.06, 11.88, 29.62], [0.65, 11.93, 27.76], [4.52, 1.42, 27.48], [4.21, 1.66, 50.31], [1.12, 3.7, 50.27], [8.67, 5.75, 49.07], [7.38, 7.79, 49.08], [6.0, 3.7, 47.13], [10.06, 5.74, 47.14], [8.69, 5.74, 45.18], [7.37, 3.7, 45.18], [6.0, 3.69, 43.22], [10.06, 5.74, 43.22], [8.68, 5.74, 41.26], [7.37, 3.69, 41.26], [0.62, 3.69, 39.3], [10.06, 5.74, 39.3], [8.68, 5.74, 37.34], [7.37, 3.69, 37.34], [6.0, 3.69, 35.38], [10.06, 5.74, 35.38], [8.68, 5.74, 33.42], [7.37, 3.69, 33.42], [6.02, 3.72, 31.45], [10.01, 5.73, 31.36], [8.68, 5.7, 29.27], [7.25, 3.68, 29.36], [5.55, 3.65, 27.64], [10.16, 5.83, 27.22], [9.58, 5.75, 50.31], [6.49, 7.8, 50.27], [3.3, 5.75, 49.07], [2.01, 7.79, 49.08], [0.63, 3.7, 47.13], [4.69, 5.74, 47.14], [3.31, 5.74, 45.18], [2.0, 3.7, 45.18], [0.62, 3.69, 43.22], [4.69, 5.74, 43.22], [3.31, 5.74, 41.26], [2.0, 3.69, 41.26], [6.0, 3.69, 39.3], [4.69, 5.74, 39.3], [3.31, 5.74, 37.34], [2.0, 3.69, 37.34], [0.62, 3.69, 35.38], [4.69, 5.74, 35.38], [3.31, 5.74, 33.42], [2.0, 3.69, 33.42], [0.61, 3.7, 31.46], [4.68, 5.75, 31.46], [3.23, 5.77, 29.56], [1.99, 3.69, 29.49], [0.65, 3.77, 27.54], [4.33, 5.77, 27.46], [4.21, 5.75, 50.31], [1.12, 7.8, 50.27], [8.67, 9.84, 49.07], [7.38, 11.89, 49.08], [6.0, 7.79, 47.13], [10.06, 9.84, 47.14], [8.69, 9.83, 45.18], [7.37, 7.79, 45.18], [6.0, 7.78, 43.22], [10.06, 9.83, 43.22], [8.68, 9.83, 41.26], [7.37, 7.78, 41.26], [0.62, 7.78, 39.3], [10.06, 9.83, 39.3], [8.68, 9.83, 37.34], [7.37, 7.78, 37.34], [6.0, 7.78, 35.38], [10.06, 9.83, 35.38], [8.68, 9.83, 33.42], [7.37, 7.78, 33.42], [6.02, 7.77, 31.44], [10.03, 9.82, 31.44], [8.67, 9.82, 29.46], [7.38, 7.77, 29.45], [5.93, 7.62, 27.52], [10.09, 9.89, 27.5], [9.58, 9.84, 50.31], [6.49, 11.89, 50.27], [3.3, 9.84, 49.07], [2.01, 11.89, 49.08], [0.63, 7.79, 47.13], [4.69, 9.84, 47.14], [3.31, 9.83, 45.18], [2.0, 7.79, 45.18], [0.62, 7.78, 43.22], [4.69, 9.83, 43.22], [3.31, 9.83, 41.26], [2.0, 7.78, 41.26], [6.0, 7.78, 39.3], [4.69, 9.83, 39.3], [3.31, 9.83, 37.34], [2.0, 7.78, 37.34], [0.62, 7.78, 35.38], [4.69, 9.83, 35.38], [3.31, 9.83, 33.42], [2.0, 7.78, 33.42], [0.61, 7.79, 31.45], [4.7, 9.82, 31.47], [3.38, 9.83, 29.47], [1.96, 7.83, 29.46], [0.74, 7.85, 27.41], [5.06, 9.86, 27.74], [4.21, 9.84, 50.31], [1.12, 11.89, 50.27]], "relaxed_positions_A": [[5.38, 12.28, 7.84], [1.32, 6.94, 7.41], [9.41, 5.31, 7.41], [4.41, 1.65, 7.29], [6.34, 10.62, 7.3], [7.36, 3.24, 8.46], [3.39, 9.04, 8.47], [7.07, 9.26, 8.51], [3.68, 3.0, 8.52], [6.99, 0.91, 8.21], [3.77, 6.64, 8.44], [6.97, 5.64, 8.43], [3.75, 11.38, 8.22], [5.58, 8.25, 8.83], [5.16, 4.03, 8.82], [9.23, 0.0, 9.14], [1.51, 12.27, 9.14], [5.37, 6.14, 9.39], [8.46, 8.04, 8.53], [2.28, 4.22, 8.54], [8.94, 6.0, 8.94], [1.8, 6.28, 8.94], [1.95, 8.05, 9.83], [8.78, 4.23, 9.84], [0.0, 6.13, 9.73], [5.38, 12.27, 9.79], [3.38, 2.0, 10.0], [7.38, 10.27, 10.0], [7.48, 0.18, 10.24], [3.27, 12.1, 10.24], [7.63, 2.02, 10.45], [3.12, 10.26, 10.46], [10.74, 12.27, 10.31], [6.53, 6.73, 10.77], [4.23, 5.54, 10.77], [10.44, 1.91, 10.76], [0.31, 10.36, 10.76], [1.73, 3.03, 11.55], [9.02, 9.24, 11.55], [1.72, 9.14, 11.45], [9.02, 3.13, 11.45], [1.79, 0.45, 11.4], [8.95, 6.56, 11.31], [1.8, 5.72, 11.3], [8.95, 11.83, 11.4], [0.24, 8.09, 12.09], [10.5, 4.18, 12.09], [4.03, 12.24, 12.09], [6.71, 0.04, 12.09], [0.0, 6.14, 12.17], [3.08, 8.01, 12.33], [7.66, 4.26, 12.33], [3.42, 6.07, 12.48], [7.34, 6.2, 12.48], [7.48, 8.09, 12.93], [3.26, 4.19, 12.93], [5.37, 6.14, 12.91], [0.0, 0.0, 12.94], [8.72, 1.92, 12.97], [2.03, 10.36, 12.97], [1.93, 0.0, 13.36], [8.81, 0.0, 13.36], [2.32, 1.92, 13.48], [8.42, 10.36, 13.48], [5.37, 0.0, 13.61], [1.33, 6.14, 13.71], [9.41, 6.14, 13.71], [5.08, 1.92, 13.88], [5.66, 10.36, 13.88], [7.16, 3.07, 14.48], [3.58, 9.21, 14.48], [7.16, 9.21, 14.48], [3.58, 3.07, 14.48], [7.16, 0.43, 14.48], [3.58, 6.57, 14.48], [7.16, 5.71, 14.48], [3.58, 11.85, 14.48], [5.66, 8.05, 15.07], [5.08, 4.22, 15.07], [9.41, 0.0, 15.25], [1.33, 0.0, 15.25], [5.37, 6.14, 15.35], [8.42, 8.05, 15.48], [2.32, 4.22, 15.48], [8.81, 6.14, 15.59], [1.93, 6.14, 15.59], [2.03, 8.05, 15.98], [8.72, 4.22, 15.98], [0.0, 6.14, 16.01], [5.37, 0.0, 16.04], [3.35, 1.92, 16.07], [7.4, 10.36, 16.07], [7.3, 0.0, 16.46], [3.44, 0.0, 16.46], [7.69, 1.92, 16.58], [3.05, 10.36, 16.58], [0.0, 0.0, 16.71], [6.7, 6.14, 16.81], [4.04, 6.14, 16.81], [10.45, 1.92, 16.99], [0.29, 10.36, 16.99], [1.79, 3.07, 17.58], [8.95, 9.21, 17.58], [1.79, 9.21, 17.58], [8.95, 3.07, 17.58], [1.79, 0.43, 17.58], [8.95, 6.57, 17.58], [1.79, 5.71, 17.58], [8.95, 11.85, 17.58], [0.29, 8.05, 18.17], [10.45, 4.22, 18.17], [4.04, 0.0, 18.35], [6.7, 0.0, 18.35], [0.0, 6.14, 18.45], [3.05, 8.05, 18.58], [7.69, 4.22, 18.58], [3.44, 6.14, 18.69], [7.3, 6.14, 18.69], [7.4, 8.05, 19.09], [3.35, 4.22, 19.09], [5.37, 6.14, 19.11], [0.0, 0.0, 19.14], [8.72, 1.92, 19.17], [2.03, 10.36, 19.17], [1.93, 0.0, 19.56], [8.81, 0.0, 19.56], [2.32, 1.92, 19.68], [8.42, 10.36, 19.68], [5.37, 0.0, 19.81], [1.33, 6.14, 19.91], [9.41, 6.14, 19.91], [5.08, 1.92, 20.09], [5.66, 10.36, 20.09], [7.13, 3.04, 20.63], [3.57, 9.25, 20.68], [7.13, 9.23, 20.67], [3.58, 3.04, 20.7], [7.16, 0.44, 20.67], [3.58, 6.54, 20.67], [7.19, 5.72, 20.67], [3.61, 11.85, 20.7], [5.68, 8.05, 21.27], [5.11, 4.21, 21.22], [9.35, 12.28, 21.5], [1.26, 0.02, 21.4], [5.37, 6.12, 21.49], [8.51, 8.1, 21.67], [2.31, 4.22, 21.7], [8.83, 6.24, 21.78], [1.91, 6.14, 21.81], [2.11, 8.03, 22.16], [8.78, 4.22, 22.07], [10.73, 6.2, 22.17], [5.48, 12.28, 22.34], [3.43, 1.9, 22.26], [7.34, 10.33, 22.26], [7.43, 12.26, 22.64], [3.62, 12.25, 22.8], [7.68, 1.95, 22.76], [3.18, 10.32, 22.8], [0.08, 12.15, 22.92], [6.88, 6.19, 22.95], [4.1, 6.07, 22.94], [10.32, 1.86, 23.3], [0.49, 10.32, 23.11], [1.7, 3.05, 23.65], [9.26, 9.18, 23.64], [2.09, 9.04, 23.87], [8.98, 3.17, 23.59], [1.83, 0.62, 23.73], [8.99, 6.67, 24.0], [1.74, 5.78, 23.89], [9.01, 11.5, 23.7], [0.4, 8.06, 24.34], [10.42, 4.32, 24.24], [3.94, 12.08, 24.61], [7.08, 0.16, 24.59], [10.77, 6.19, 24.76], [3.18, 7.83, 24.74], [7.83, 4.05, 24.89], [3.57, 5.72, 24.84], [7.28, 5.89, 24.84], [7.12, 7.3, 26.12], [3.27, 3.96, 24.92], [5.49, 5.52, 25.04], [0.04, 12.18, 25.08], [8.96, 1.52, 26.24], [2.16, 10.26, 25.43], [2.05, 12.1, 25.54], [8.66, 12.03, 25.57], [3.09, 1.09, 26.61], [9.05, 10.15, 26.07], [8.56, 1.59, 49.01], [7.27, 3.63, 49.02], [5.89, 11.81, 47.07], [9.95, 1.58, 47.08], [8.58, 1.58, 45.11], [7.26, 11.81, 45.12], [5.89, 11.8, 43.16], [9.95, 1.57, 43.16], [8.57, 1.57, 41.2], [7.26, 11.8, 41.2], [0.52, 11.8, 39.24], [9.95, 1.57, 39.24], [8.57, 1.57, 37.28], [7.26, 11.8, 37.28], [5.89, 11.8, 35.32], [9.95, 1.57, 35.32], [8.57, 1.57, 33.36], [7.26, 11.8, 33.36], [5.9, 11.79, 31.4], [9.94, 1.58, 31.4], [8.54, 1.59, 29.45], [7.28, 11.76, 29.46], [6.23, 11.82, 27.27], [10.01, 1.73, 27.57], [9.47, 1.59, 50.25], [6.38, 3.63, 50.21], [3.19, 1.59, 49.01], [1.9, 3.63, 49.02], [0.52, 11.81, 47.07], [4.58, 1.58, 47.08], [3.2, 1.58, 45.11], [1.89, 11.81, 45.12], [0.52, 11.8, 43.16], [4.58, 1.57, 43.16], [3.2, 1.57, 41.2], [1.89, 11.8, 41.2], [5.89, 11.8, 39.24], [4.58, 1.57, 39.24], [3.2, 1.57, 37.28], [1.89, 11.8, 37.28], [0.52, 11.8, 35.32], [4.58, 1.57, 35.32], [3.2, 1.57, 33.36], [1.89, 11.8, 33.36], [0.52, 11.8, 31.44], [4.61, 1.58, 31.45], [3.24, 1.63, 29.55], [1.96, 11.82, 29.55], [0.54, 11.87, 27.7], [4.47, 1.33, 27.46], [4.1, 1.59, 50.25], [1.01, 3.63, 50.21], [8.56, 5.68, 49.01], [7.27, 7.72, 49.02], [5.89, 3.63, 47.07], [9.95, 5.67, 47.08], [8.58, 5.67, 45.11], [7.26, 3.62, 45.12], [5.89, 3.62, 43.16], [9.95, 5.67, 43.16], [8.57, 5.67, 41.2], [7.26, 3.62, 41.2], [0.52, 3.62, 39.24], [9.95, 5.67, 39.24], [8.57, 5.67, 37.28], [7.26, 3.62, 37.28], [5.89, 3.62, 35.32], [9.95, 5.67, 35.32], [8.57, 5.67, 33.36], [7.26, 3.62, 33.36], [5.86, 3.64, 31.43], [9.91, 5.65, 31.32], [8.52, 5.59, 29.29], [7.13, 3.56, 29.39], [5.44, 3.53, 27.67], [9.92, 5.61, 27.32], [9.47, 5.68, 50.25], [6.38, 7.72, 50.21], [3.19, 5.68, 49.01], [1.9, 7.72, 49.02], [0.52, 3.63, 47.07], [4.58, 5.67, 47.08], [3.2, 5.67, 45.11], [1.89, 3.62, 45.12], [0.52, 3.62, 43.16], [4.58, 5.67, 43.16], [3.2, 5.67, 41.2], [1.89, 3.62, 41.2], [5.89, 3.62, 39.24], [4.58, 5.67, 39.24], [3.2, 5.67, 37.28], [1.89, 3.62, 37.28], [0.52, 3.62, 35.32], [4.58, 5.67, 35.32], [3.2, 5.67, 33.36], [1.89, 3.62, 33.36], [0.52, 3.62, 31.37], [4.55, 5.67, 31.4], [3.13, 5.66, 29.47], [1.82, 3.62, 29.35], [0.72, 3.67, 27.19], [4.33, 5.69, 27.41], [4.1, 5.68, 50.25], [1.01, 7.72, 50.21], [8.56, 9.77, 49.01], [7.27, 11.82, 49.02], [5.89, 7.72, 47.07], [9.95, 9.76, 47.08], [8.58, 9.76, 45.11], [7.26, 7.72, 45.12], [5.89, 7.71, 43.16], [9.95, 9.76, 43.16], [8.57, 9.76, 41.2], [7.26, 7.71, 41.2], [0.52, 7.71, 39.24], [9.95, 9.76, 39.24], [8.57, 9.76, 37.28], [7.26, 7.71, 37.28], [5.89, 7.71, 35.32], [9.95, 9.76, 35.32], [8.57, 9.76, 33.36], [7.26, 7.71, 33.36], [5.89, 7.7, 31.4], [9.96, 9.74, 31.38], [8.63, 9.72, 29.39], [7.3, 7.7, 29.46], [5.91, 7.56, 27.49], [10.02, 9.77, 27.41], [9.47, 9.77, 50.25], [6.38, 11.82, 50.21], [3.19, 9.77, 49.01], [1.9, 11.82, 49.02], [0.52, 7.72, 47.07], [4.58, 9.76, 47.08], [3.2, 9.76, 45.11], [1.89, 7.72, 45.12], [0.52, 7.71, 43.16], [4.58, 9.76, 43.16], [3.2, 9.76, 41.2], [1.89, 7.71, 41.2], [5.89, 7.71, 39.24], [4.58, 9.76, 39.24], [3.2, 9.76, 37.28], [1.89, 7.71, 37.28], [0.52, 7.71, 35.32], [4.58, 9.76, 35.32], [3.2, 9.76, 33.36], [1.89, 7.71, 33.36], [0.53, 7.71, 31.34], [4.59, 9.74, 31.4], [3.26, 9.74, 29.36], [1.86, 7.71, 29.31], [0.55, 7.58, 27.28], [4.99, 9.8, 27.66], [4.1, 9.77, 50.25], [1.01, 11.82, 50.21]], "largest_force_eV_per_A": 0.07}, "notes_on_the_results": {"warnings": ["CaTa₄O₁₁'s bare levels, and so the dipole, are those of its partly filled plane, and may be far from a real surface's. So may the line-up, where the crystals hardly bond.", "Alone, the slab of SiGe has states deep in its gap, as a face that isn't fully reconstructed does. Its bare levels, the dipole and the work may therefore be far from a real surface's, and so may the line-up where the crystals hardly bond.", "The joined cell has rearranged, moving an atom of O in CaTa₄O₁₁ by 1.3 Å, and another search could end elsewhere.", "The crystals have begun to react or mix, and the values include that. These atoms have lost at least half of their shortest bonds to their own crystal, and are bonded to the other: 1 O of CaTa₄O₁₁ (from Ta to Si).", "Alone, the slab of CaTa₄O₁₁ has rearranged, moving an atom of O by 1.6 Å. Its bare levels are that slab's, and the work is measured against it."]}, "run_times": ["structure search with the learned potential PET-MAD and D3 (348 atoms): 1,374 s on 16 vCPUs (AMD EPYC).", "r²SCAN+rVV10 potentials and edges of a bulk crystal in our DFT code, 2 runs (2 to 32 atoms): 3 to 14 s each on 16 vCPUs (AMD EPYC).", "HSE06 band edges of a bulk crystal in our DFT code (32 atoms): 20 s on 60 vCPUs (AMD EPYC).", "HSE06 band edges of a bulk crystal in our DFT code (2 atoms): 4 s on 16 vCPUs (AMD EPYC).", "r²SCAN+rVV10 relaxation of a slab in our DFT code, 3 runs (348 atoms): 1,934 to 2,821 s each on 60 vCPUs (Intel Xeon).", "r²SCAN+rVV10 single point of a slab in our DFT code, 3 runs (348 atoms): 182 to 368 s each on 60 vCPUs (AMD EPYC, Intel Xeon).", "r²SCAN+rVV10 relaxation of a slab in our DFT code, 4 runs (156 to 192 atoms): 228 to 269 s each on 16 vCPUs (AMD EPYC, Intel Xeon).", "r²SCAN+rVV10 single point of a slab in our DFT code, 4 runs (156 to 192 atoms): 119 to 354 s each on 16 vCPUs (AMD EPYC, Intel Xeon)."]}